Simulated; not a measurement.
{"material": "P4/nmm SrTiN₂(001) on F-43m ZnS(100)", "family": "junctions of semiconductors and insulators", "design": {"substrate": "ZnS", "film": "SrTiN2", "fit": 1}, "method": "One abrupt interface between two stoichiometric slabs in vacuum, at 0 K, with the film strained to the substrate. Indices are on the axes of each space group's standard setting. Each crystal was relaxed beforehand in r²SCAN+rVV10 in VASP. The learned potential PET-MAD ranked its faces and endings, and with D3 chose the arrangement, and but for magnetic metals and some other magnets set the film's thinning and inner displacements and each slab's far face, which DFT holds as they are. r²SCAN+rVV10 in our DFT code (PAW, 480 eV, dipole correction) relaxed up to 6 Å on each side of the interface, and the same atoms of each slab alone, for up to three pairs of endings. The values are those of the pair with the highest work of separation less the cost of its two cuts, which is the potential's less what the bare slabs gain in DFT. Band edges are those of the unstrained bulk crystals in HSE06, plus any spin–orbit shift from r²SCAN in VASP, lined up by the atoms' potentials in each slab's middle, and followed to the interface along any field there.", "check_against_measurements": {"summary": "The valence offsets were compared with published measurements on 103 pairs, whatever face was measured, and the conduction offsets on 40, many of them derived from measured gaps. They were 0.91 and 0.93 eV off (root mean square). Half of the valence offsets were within 0.38 eV, but 19 missed by over 1 eV, and the worst by 3.9 eV. Sorted afterwards, those with a face that is said to be made neutral by a partly filled plane, or with a warning of a field, did no better than predicting no change, and those with a gap of over 6 eV were about 1.2 eV off. The work and the dipole are unchecked. About a fifth of the library was added after this comparison: most of its magnets, ordered alloys and semimetals, every crystal of over 24 atoms, and those with Pr, Nd or a noble gas.", "properties": {"valence offset": {"bar": "missed, with a mean error in a change of 0.92 eV, against a bar of 0.35 and 1.76 for predicting no change", "least_change_taken_as_resolved": "0.95 eV"}, "conduction offset": {"bar": "missed, with a mean error in a change of 0.70 eV, against a bar of 0.35 and 1.42 for predicting no change", "least_change_taken_as_resolved": "0.95 eV"}}}, "known_limit": "Our DFT code often warns that a k-mesh, which is shifted off Γ, lacks the crystal's symmetry. For 107 bulk crystals with that warning, the HSE06 gaps were within 0.1 eV of VASP's. Its effect on the slabs is untested.", "warnings": ["ZnS's bare levels, and so the dipole, are those of its partly filled plane, and may be far from a real surface's.", "Nothing tests whether the two crystals would react, or whether this interface could be grown. Other faces, endings or oxygen contents can give very different values."], "substrate": {"formula": "ZnS", "space_group": "F-43m", "lattice_lengths_A": [5.37, 5.37, 5.37], "face": "(100)", "cells_in_the_ending": 2, "outer_planes_before_relaxing": "Zn, S₂ at 1.3 Å, Zn₂ at 2.7 Å", "hse06_gap_eV": 3.4, "r2scan_rvv10_gap_without_spin_orbit_coupling_eV": 2.7, "spin_orbit_coupling_included": true, "bare_ionisation_energy_eV": 6.3, "bare_electron_affinity_eV": 2.9}, "film": {"formula": "SrTiN2", "space_group": "P4/nmm", "lattice_lengths_A": [3.877, 3.877, 7.692], "face": "(001)", "cells_in_the_ending": 1, "outer_planes_before_relaxing": "SrN, Ti at 1.9 Å, N₂ at 2.6 Å", "note": "The lattice lengths are the unstrained crystal's, and the bare levels the strained film's.", "hse06_gap_eV": 1.92, "r2scan_rvv10_gap_without_spin_orbit_coupling_eV": 1.15, "spin_orbit_coupling_included": true, "bare_ionisation_energy_eV": 3.0, "bare_electron_affinity_eV": 1.09}, "fit": "2 cells of SrTiN₂(001) on 2 of ZnS(100), with [1-10] along [001], in 28.8 Å² and 76 atoms; the film is strained by −2.1% and −2.1% in the plane and +1.9% along its normal", "values": {"valence_offset_eV": 0.96, "conduction_offset_eV": -0.52, "work_of_separation_J_per_m2": 1.35, "shortest_distance_across_A": 1.95, "interface_dipole_eV": -2.33, "alignment": "straddling (type I), with the lower conduction edge in SrTiN₂ and the higher valence edge in SrTiN₂"}, "standard_errors": {}, "definitions": {"valence_offset_eV": "The film's valence edge less the substrate's.", "conduction_offset_eV": "The film's conduction edge less the substrate's.", "work_of_separation_J_per_m2": "The energy to part the interface into two relaxed slabs, with the film still strained.", "shortest_distance_across_A": "The shortest distance between an atom of the substrate and one of the film.", "interface_dipole_eV": "How far joining raises the film's levels against the substrate's, from where a common vacuum level puts them."}, "search": ["the learned potential PET-MAD, with D3's dispersion, relaxed 32 placings of 2 pairs of endings, and has a work of separation of 1.43 J/m² for this one", "ZnS(100) is made neutral by a partly filled outer plane, and ends, before relaxing and in 2 cells of its face, in Zn, S₂ at 1.3 Å, Zn₂ at 2.7 Å", "SrTiN₂ ends, before relaxing and in one cell of its face, in SrN, Ti at 1.9 Å, N₂ at 2.6 Å"], "other_endings": ["in the same DFT with ZnS ending in S, Zn₂ at 1.3 Å, S₂ at 2.7 Å, which ranks 1.20 J/m² behind: valence offset +3.05 eV, conduction offset +1.56 eV, dipole −2.03 eV and work of separation 0.45 J/m² (its joined cell's furthest atom, of Zn, moved 0.38 Å; less sure, for charge in r²SCAN's own bands)"], "bonding": "shortest distance across 1.95 Å (N–Zn, the film's atom first); contacts within 1.17 times their covalent radii and 0.7 Å of both atoms' shortest: N–Zn 3.5 per nm² at 1.95 Å, Sr–S 13.9 per nm² at 3.28–3.29 Å", "structure": {"cell_A": [[3.798, 3.798, 0.0], [-3.798, 3.798, 0.0], [0.0, 0.0, 53.76]], "symbols": "Zn S S Zn Zn S S Zn Zn S S Zn Zn S S Zn Zn S S Zn Zn S S Zn Zn S S Zn Sr N Ti N N Ti N Sr Sr N Ti N N Ti N Sr Sr N Ti N N Ti N Sr Sr N Ti N N Ti N Sr Sr N Ti N N Ti N Sr Sr N Ti N N Ti N Sr", "substrate_atoms": 28, "positions_from_the_learned_potential_A": [[1.89, 1.9, 6.77], [-0.21, 1.9, 6.97], [0.2, 5.7, 6.97], [3.8, 3.8, 8.36], [-0.0, 3.8, 8.36], [1.9, 3.78, 9.71], [-1.9, 3.82, 9.71], [1.9, 1.9, 11.07], [-1.9, 1.9, 11.05], [-0.0, 1.9, 12.39], [0.0, 5.7, 12.39], [-3.8, 3.8, 13.74], [0.0, 3.8, 13.74], [1.9, 3.8, 15.08], [-1.9, 3.8, 15.08], [1.9, 1.9, 16.42], [-1.9, 1.9, 16.42], [0.0, 1.9, 17.76], [0.0, 5.7, 17.76], [-3.8, 3.8, 19.1], [0.0, 3.8, 19.09], [1.9, 3.8, 20.45], [-1.89, 3.8, 20.45], [-1.9, 5.7, 21.77], [-1.9, 1.9, 21.77], [0.0, 1.78, 23.16], [0.0, 5.81, 23.15], [-0.01, 3.8, 24.06], [-0.0, 0.0, 46.99], [1.89, 1.9, 46.78], [1.89, 1.9, 44.95], [1.89, 3.8, 44.26], [-0.01, 5.7, 44.27], [3.79, 3.8, 43.59], [3.79, 3.8, 41.75], [1.89, 1.9, 41.61], [3.79, 3.8, 39.12], [1.89, 1.9, 38.97], [1.89, 1.9, 37.13], [1.89, 3.79, 36.44], [-0.01, 5.69, 36.44], [3.79, 3.8, 35.75], [3.79, 3.8, 33.91], [1.89, 1.9, 33.77], [3.79, 3.8, 31.28], [1.89, 1.9, 31.13], [1.89, 1.9, 29.29], [1.86, 3.8, 28.63], [-0.01, 5.67, 28.63], [3.79, 3.8, 27.95], [3.78, 3.79, 26.19], [1.89, 1.89, 25.76], [-0.0, 3.8, 46.99], [1.89, 5.69, 46.78], [1.89, 5.7, 44.95], [-1.91, 3.8, 44.26], [-0.01, 1.9, 44.27], [-0.01, 3.8, 43.59], [-0.01, 3.8, 41.75], [1.89, 5.69, 41.61], [-0.01, 3.8, 39.12], [1.89, 5.69, 38.97], [1.89, 5.69, 37.13], [-1.91, 3.79, 36.44], [-0.01, 1.9, 36.44], [-0.01, 3.8, 35.75], [-0.01, 3.8, 33.91], [1.89, 5.69, 33.77], [-0.01, 3.8, 31.28], [1.89, 5.69, 31.13], [1.89, 5.7, 29.29], [-1.89, 3.8, 28.62], [-0.01, 1.92, 28.63], [-0.01, 3.8, 27.91], [-0.01, 3.8, 26.02], [1.89, 5.69, 25.76]], "relaxed_positions_A": [[1.89, 1.9, 6.77], [-0.21, 1.9, 6.97], [0.2, 5.7, 6.97], [3.8, 3.8, 8.36], [-0.0, 3.8, 8.36], [1.9, 3.78, 9.71], [-1.9, 3.82, 9.71], [1.9, 1.9, 11.07], [-1.9, 1.9, 11.05], [0.0, 1.9, 12.39], [0.0, 5.7, 12.39], [-3.8, 3.8, 13.74], [0.0, 3.8, 13.74], [1.9, 3.8, 15.08], [-1.9, 3.8, 15.08], [1.9, 1.9, 16.42], [-1.9, 1.9, 16.42], [0.0, 1.9, 17.76], [0.0, 5.7, 17.76], [-3.8, 3.8, 19.11], [0.0, 3.8, 19.1], [1.9, 3.8, 20.44], [-1.9, 3.8, 20.44], [-1.9, 5.7, 21.78], [-1.9, 1.9, 21.78], [0.0, 1.78, 23.16], [0.0, 5.82, 23.16], [-0.01, 3.8, 24.09], [-0.0, 0.0, 47.01], [1.9, 1.9, 46.79], [1.89, 1.9, 44.97], [1.89, 3.8, 44.28], [-0.01, 5.7, 44.28], [3.79, 3.8, 43.61], [3.79, 3.8, 41.77], [1.89, 1.9, 41.63], [3.79, 3.8, 39.13], [1.89, 1.9, 38.99], [1.89, 1.9, 37.15], [1.89, 3.8, 36.46], [-0.01, 5.69, 36.46], [3.79, 3.8, 35.77], [3.79, 3.8, 33.93], [1.89, 1.9, 33.79], [3.79, 3.8, 31.29], [1.89, 1.9, 31.15], [1.89, 1.9, 29.32], [1.87, 3.8, 28.64], [-0.01, 5.68, 28.65], [3.79, 3.8, 27.97], [3.79, 3.8, 26.2], [1.89, 1.9, 25.84], [-0.0, 3.8, 47.01], [1.9, 5.7, 46.79], [1.89, 5.7, 44.97], [-1.91, 3.8, 44.28], [-0.01, 1.9, 44.28], [-0.01, 3.8, 43.61], [-0.01, 3.8, 41.77], [1.89, 5.7, 41.63], [-0.01, 3.8, 39.13], [1.89, 5.7, 38.99], [1.89, 5.69, 37.15], [-1.91, 3.8, 36.46], [-0.01, 1.9, 36.46], [-0.01, 3.8, 35.77], [-0.01, 3.8, 33.93], [1.89, 5.7, 33.79], [-0.01, 3.8, 31.29], [1.89, 5.7, 31.15], [1.89, 5.7, 29.32], [-1.89, 3.8, 28.63], [-0.01, 1.92, 28.65], [-0.01, 3.8, 27.94], [-0.01, 3.8, 26.04], [1.89, 5.7, 25.84]], "largest_force_eV_per_A": 0.043}, "run_times": ["structure search with the learned potential PET-MAD and D3 (76 atoms): 123 s on 16 vCPUs (Intel Xeon).", "r²SCAN+rVV10 potentials and edges of a bulk crystal in our DFT code, 2 runs (2 to 8 atoms): 4 to 14 s each on 16 vCPUs (AMD EPYC).", "HSE06 band edges of a bulk crystal in our DFT code, 2 runs (2 to 8 atoms): 4 to 9 s each on 16 vCPUs (AMD EPYC, Intel Xeon).", "r²SCAN+rVV10 relaxation of a slab in our DFT code, 5 runs (28 to 76 atoms): 17 to 506 s each on 16 vCPUs (AMD EPYC, Intel Xeon).", "r²SCAN+rVV10 single point of a slab in our DFT code, 5 runs (28 to 76 atoms): 14 to 146 s each on 16 vCPUs (AMD EPYC, Intel Xeon)."]}